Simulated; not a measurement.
{"material": "Fd-3m LiZn(111) on P-3m1 BaMg₂As₂(0001)", "family": "metals on semiconductors and insulators", "design": {"substrate": "BaMg2As2", "film": "LiZn", "fit": 1}, "method": "One abrupt interface between two stoichiometric slabs in vacuum, at 0 K, with the film strained to the substrate. Indices are on the axes of each space group's standard setting. Each crystal was relaxed beforehand in r²SCAN+rVV10 in VASP. The learned potential PET-MAD ranked its faces and endings, and with D3 chose the arrangement, and but for magnetic metals and some other magnets set the film's thinning and inner displacements and each slab's far face, which DFT holds as they are. r²SCAN+rVV10 in our DFT code (PAW, 480 eV, dipole correction) relaxed up to 6 Å on each side of the interface, and the same atoms of each slab alone, for up to three pairs of endings. The values are those of the pair with the highest work of separation less the cost of its two cuts, which is the potential's less what the bare slabs gain in DFT. Band edges are those of the unstrained bulk crystals in HSE06, plus any spin–orbit shift from r²SCAN in VASP, lined up by the atoms' potentials in each slab's middle, and followed to the interface along any field there.", "check_against_measurements": {"summary": "The barriers were compared with published measurements on 249 pairs, whatever face was measured and with a pair's two barriers related by its measured gap, and were 0.45 eV off for electrons and 0.53 for holes (root mean square), with the largest misses on wide gaps. Their differences between two substrates under one metal beat predicting none, though for electrons only narrowly without the gaps of over 5 eV, but those between two metals on one substrate didn't: they were 0.44 eV off against 0.38, though 70% of those measured at 0.2 eV or more had the right sign. The works were compared with those of 62 pairs, mostly from liquid drops on ceramics or glass and then raised by 28% (the median by which the solid metals' calculated surface energies exceed their liquids' measured surface tensions), and were 0.76 J/m² too high on average, most of all on nitrides, SiC and diamond, and their differences were worse than predicting none (1.04 against 0.54 J/m²). The dipole is unchecked. Where two metals' barriers were calculated to differ by 0.65 eV or more, the measured difference was typically a third of that, so a ranking of metals is the calculation's, and may not hold in real contacts. The 25 electron barriers that were calculated at 0.6 eV or less, with 1.5 eV or more for holes, were 0.5 eV too low on average. About a fifth of the library was added after this comparison: most of its magnets, ordered alloys and semimetals, every crystal of over 24 atoms, and those with Pr, Nd or a noble gas. Eleven electron barriers with those metals, seven of them Cr's, were then 0.77 eV off, or 0.43 without Cr on BN, which was 2.2 eV too low. Three more were stopped unfinished.", "properties": {"electron barrier": {"bar": "missed, with an error in a change of substrate of 0.63 eV, against a bar of 0.40 and 1.31 for predicting no change", "least_change_taken_as_resolved": "0.65 eV"}, "hole barrier": {"bar": "missed, with an error in a change of substrate of 0.80 eV, against a bar of 0.40 and 1.71 for predicting no change", "least_change_taken_as_resolved": "0.8 eV"}}, "failed": {"a barrier's change between two metals on one substrate": "an error of 0.44 eV, against a bar of 0.40 and 0.38 for predicting no change", "work of separation": "an error in a change of 1.04 J/m², against a bar of 0.45 and 0.54 for predicting no change"}}, "known_limit": "Against measurements of liquid metals on crystals with a gap, this method's works of separation did worse than predicting no change. They are those of ideal, clean faces, and can be many times the measured ones, above all on diamond, SiC and nitrides.", "warnings": ["Nothing tests how far the two crystals would react in time, or whether this interface could be grown. Other faces, endings or oxygen contents can give very different values."], "caution": "Some of these results are doubtful; see the notes after them.", "substrate": {"formula": "BaMg2As2", "space_group": "P-3m1", "lattice_lengths_A": [4.468, 4.468, 7.729], "face": "(0001)", "cells_in_the_ending": 1, "outer_planes_before_relaxing": "Mg, As at 0.8 Å, Ba at 2.9 Å", "on_the_relaxed_bare_face": "each element's outermost atom lies at a depth of 0.0 Å for Mg, 0.6 Å for As and 2.8 Å for Ba", "hse06_gap_eV": 1.57, "r2scan_rvv10_gap_without_spin_orbit_coupling_eV": 1.4, "spin_orbit_coupling_included": true, "bare_ionisation_energy_eV": 4.26, "bare_electron_affinity_eV": 2.68}, "film": {"formula": "LiZn", "space_group": "Fd-3m", "lattice_lengths_A": [6.076, 6.076, 6.076], "face": "(111)", "cells_in_the_ending": 1, "outer_planes_before_relaxing": "Li, Zn at 0.9 Å, Zn at 1.8 Å, Li at 2.6 Å", "on_the_relaxed_bare_face": "each element's outermost atom lies at a depth of 0.0 Å for Li and 1.1 Å for Zn", "note": "The lattice lengths are the unstrained crystal's, and the bare levels the strained film's.", "bare_work_function_eV": 2.92}, "fit": "1 cell of LiZn(111) on 1 of BaMg₂As₂(0001), with [01-1] along [11-20], in 17.3 Å² and 31 atoms; the film is strained by +4.0% and +4.0% in the plane and −0.8% along its normal", "values": {"electron_barrier_eV": 0.1, "hole_barrier_eV": 1.47, "work_of_separation_J_per_m2": 1.26, "shortest_distance_across_A": 2.76, "interface_dipole_eV": 0.13}, "standard_errors": {"electron_barrier_eV": 0.2, "hole_barrier_eV": 0.2, "interface_dipole_eV": 0.2}, "definitions": {"electron_barrier_eV": "The substrate's conduction edge less the Fermi level.", "hole_barrier_eV": "The Fermi level less the substrate's valence edge.", "work_of_separation_J_per_m2": "The energy to part the interface into two relaxed slabs, with the film still strained.", "shortest_distance_across_A": "The shortest distance between an atom of the substrate and one of the film.", "interface_dipole_eV": "How far joining raises the film's levels against the substrate's, from where a common vacuum level puts them.", "standard_errors": "Rough allowances for tied endings, a field in a slab, charge in r²SCAN's bands or a semimetal's gap on the k-mesh. They aren't statistical, and leave out the method's own error."}, "search": ["the learned potential PET-MAD, with D3's dispersion, relaxed 32 placings, and has a work of separation of 1.39 J/m² for this one", "BaMg₂As₂ ends, before relaxing and in one cell of its face, in Mg, As at 0.8 Å, Ba at 2.9 Å", "LiZn ends, before relaxing and in one cell of its face, in Li, Zn at 0.9 Å, Zn at 1.8 Å, Li at 2.6 Å"], "other_endings": [], "bonding": "shortest distance across 2.76 Å (Zn–Mg, the film's atom first); contacts within 1.17 times their covalent radii and 0.7 Å of both atoms' shortest: Zn–Mg 5.8 per nm² at 2.76 Å, Li–Mg 17.4 per nm² at 2.78–2.82 Å, Zn–As 5.8 per nm² at 2.81 Å", "structure": {"cell_A": [[4.468, 0.0, 0.0], [-2.234, 3.869, 0.0], [0.0, 0.0, 50.4]], "symbols": "Mg As Ba As Mg Mg As Ba As Mg Mg As Ba As Mg Li Zn Zn Li Li Zn Zn Li Li Zn Zn Li Li Zn Zn Li", "substrate_atoms": 15, "positions_from_the_learned_potential_A": [[2.23, 1.29, 7.59], [-0.0, 2.58, 8.17], [0.0, 0.0, 10.37], [2.23, 1.29, 12.47], [0.0, 2.58, 13.27], [2.23, 1.29, 15.17], [0.0, 2.58, 15.97], [0.0, 0.0, 18.08], [2.23, 1.29, 20.2], [0.0, 2.58, 21.0], [2.23, 1.29, 22.9], [0.0, 2.58, 23.69], [0.0, 0.0, 25.75], [2.24, 1.29, 27.96], [0.01, 2.58, 28.78], [0.03, 0.01, 42.81], [0.03, 2.59, 41.64], [2.26, 1.3, 41.2], [0.03, 0.01, 40.19], [0.03, 2.59, 39.16], [2.27, 1.3, 38.49], [0.03, 0.01, 37.57], [0.03, 2.59, 36.7], [2.27, 1.3, 35.83], [0.03, 0.01, 34.96], [0.03, 2.59, 34.09], [2.26, 1.3, 33.24], [-2.22, 3.86, 32.37], [0.01, 2.57, 31.52], [2.25, 1.28, 30.73], [-2.23, 3.87, 29.82]], "relaxed_positions_A": [[2.23, 1.29, 7.59], [-0.0, 2.58, 8.17], [0.0, 0.0, 10.37], [2.23, 1.29, 12.47], [0.0, 2.58, 13.27], [2.23, 1.29, 15.17], [0.0, 2.58, 15.97], [0.0, 0.0, 18.08], [2.23, 1.29, 20.2], [0.0, 2.58, 21.0], [2.23, 1.29, 22.9], [0.0, 2.58, 23.69], [0.0, -0.0, 25.78], [2.23, 1.29, 27.95], [0.01, 2.58, 28.8], [-0.01, 0.01, 42.85], [-0.01, 2.59, 41.69], [2.23, 1.3, 41.24], [-0.0, 0.01, 40.23], [-0.0, 2.59, 39.21], [2.23, 1.3, 38.53], [-0.0, 0.01, 37.62], [-0.0, 2.59, 36.75], [2.23, 1.3, 35.88], [-0.0, 0.01, 35.01], [0.05, 2.56, 34.12], [2.26, 1.28, 33.26], [-2.22, 3.87, 32.41], [0.0, 2.59, 31.55], [2.27, 1.27, 30.76], [-2.2, 3.86, 29.91]], "largest_force_eV_per_A": 0.018}, "notes_on_the_results": {"warnings": ["The Fermi level has reached r²SCAN's own conduction band, whose carriers hold it back, so the barriers are less sure. The edges are read just behind the relaxed atoms."]}, "run_times": ["structure search with the learned potential PET-MAD and D3 (31 atoms): 69 s on 16 vCPUs (AMD EPYC).", "r²SCAN+rVV10 potentials and edges of a bulk crystal in our DFT code (5 atoms): 4 s on 16 vCPUs (AMD EPYC).", "HSE06 band edges of a bulk crystal in our DFT code (5 atoms): 6 s on 16 vCPUs (AMD EPYC).", "r²SCAN+rVV10 relaxation of a slab in our DFT code, 3 runs (15 to 31 atoms): 12 to 63 s each on 16 vCPUs (AMD EPYC, Intel Xeon).", "r²SCAN+rVV10 single point of a slab in our DFT code, 3 runs (15 to 31 atoms): 16 to 47 s each on 16 vCPUs (AMD EPYC, Intel Xeon)."]}